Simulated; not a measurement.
{"property": "nucleation of a metal on a surface: a small cluster, flat against heaped", "metal": "Ag", "atoms": 3, "substrate": "TiN(111), with a full layer of O in the places of the next N", "series": ["Ag clusters on TiN(111), with a full layer of O in the places of the next N, by the number of atoms", "Clusters of 3 atoms on TiN(111), with a full layer of O in the places of the next N, by the metal", "Clusters of 3 Ag atoms, by the substrate"], "slab": "The slab was cut from the bulk crystal, with 7 atomic layers, of which 4 are Ti. The lowest 3 are held at the bulk's places. A held layer of O covers its back. Its cell has 108 atoms. The full, ordered layer is an idealised ending.", "method": "Plane-wave PAW DFT, with a dipole correction, a 3×3 k-mesh and 0.15 eV of Gaussian smearing, from which the energies are extrapolated to none. r²SCAN+rVV10 (cutoff 570 eV) chose the structures. RPBE (510 eV) and PBEsol (510 eV) relaxed those again wherever they give a value, with no wider search. All are on r²SCAN+rVV10's lattice. In the DFT code each final energy had a search for lower electronic states with collinear spins, which doesn't try every magnetic order. There is no spin–orbit, zero-point or thermal term, and no vibrations were calculated. The free atom is in each method's lowest state, which needn't be the real atom's.", "search": "The learned potentials PET-MAD-S v1.6.0 and PET-OMat-S v1.0.0 (with D3) and a third one relaxed 370 random, grown and altered starts, and any that split or came within 4.3 Å of its periodic image was dropped. r²SCAN+rVV10 at 450 eV on a 2×2 k-mesh shifted off Γ began to relax 16 of their low structures, and went on with 8, of which 4 had the full settings. A potential also chose some of the relaxations' steps, but every structure here ends on DFT's own forces (at most 0.06 eV/Å, or 0.08 in the other relaxed methods).", "definitions": "A cluster is heaped if an atom sits on top of others, or stands over 1.2 Å above one and clearly further from the slab, so an upright one counts. Any other is called flat, and can be tilted, puckered or even three-dimensional. Either may be a saddle. One under which a bond of the slab has parted counts apart, as reacted. Reactions, alloying and defects weren't searched for. But for their difference, the energies are of the lower of flat and heaped, and a positive binding is a gain.", "known_errors": "This method missed our own marks against measurements. In r²SCAN+rVV10, dimers' binding on metals had a median error of 47% (0.09 eV; always guessing the measured median gives 34%), too strong in 6 of 14, with the right sign in 10 of 11 changes over 0.1 eV. Lone atoms' binding, nearly all on metals, had a median error of 26% (0.53 eV; always guessing the measured median gives 15%), too strong in 21 of 26, with the right sign in 48 of 62 changes over 0.1 eV. Whether the flat cluster of six is the lower gave the observed wetting in 50 of 59 pairs, and wrongly said 'wets' in 9 and 'does not wet' in 0, while guessing that metals alone are wetted gets 50. No nitride, silica or passivated face was among these. A search of twice the effort from another seed, on 25 random pairs of this sort, ended over 0.1 eV lower for 8 of 129 structures and as much higher for 1 (by at most 1.2 eV, or 11% of that one's binding against free atoms). It found 6 forms that the first hadn't, and missed 3. With a denser mesh (and a metal one layer thicker) or a wider sheet, the binding per atom of 12 clusters of four against free atoms moved by at most 0.09 eV (2%). Heaped less flat moved by at most 0.11 eV (10% of its mean size), but for one case whose new search missed the lowest heap, by 2.0 eV.", "energies_eV": {"heaped less flat, for the whole cluster (positive if flat is lower)": {"r²SCAN+rVV10": -0.28, "PBEsol": -0.45}, "binding per atom, against lone adatoms": {"r²SCAN+rVV10": 0.59, "RPBE": 0.67, "PBEsol": 0.68}, "binding of the last atom, against a lone adatom": {"r²SCAN+rVV10": 1.54, "RPBE": 1.33, "PBEsol": 1.76}, "energy per atom over the bulk metal": {"r²SCAN+rVV10": 1.29, "RPBE": 0.81, "PBEsol": 1.31}, "binding per atom, against free atoms": {"r²SCAN+rVV10": 1.88, "RPBE": 1.2, "PBEsol": 1.78}}, "agreement_on_the_sign": {"heaped less flat, for the whole cluster (positive if flat is lower)": "all 2 methods agree", "binding per atom, against lone adatoms": "all 3 methods agree"}, "changes_of_form": ["In RPBE the flat cluster became heaped."], "structures_in_r²SCAN+rVV10": {"surface_cell_ang": [[10.35, 0.0], [-5.17, 8.96]], "flat": {"shape": "planar", "raised_atoms": 0, "distances_between_neighbours_ang": [2.68, 2.68, 2.68], "each_atom's_nearest_in_the_slab_ang": ["O 2.53, O 2.73", "O 2.53, O 2.72", "O 2.56, O 2.70"], "heights_over_the_clean_slab's_highest_atom_but_H_ang": [2.19, 2.18, 2.19], "largest_move_of_a_slab_atom_but_H_ang": 0.08, "bader_charge_e": 0.87, "atoms'_Hirshfeld_moments_muB": [0.0, 0.0, 0.0], "moment_of_the_cell_muB": 0.0, "work_function_eV": 4.56, "binding_within_the_cluster_lifted_off_and_frozen_eV": 2.83, "binding_of_that_frozen_cluster_to_the_slab_eV": 2.53, "distance_to_its_periodic_image_ang": 7.7, "atoms_from_its_middle_ang": ["Ag 1.35 -0.75 0.00", "Ag -1.33 -0.79 -0.01", "Ag -0.02 1.55 0.00"], "nearest_slab_atoms_ang": ["O -2.56 -1.45 -2.11", "O 2.56 -1.44 -2.11", "O -0.01 2.99 -2.11", "O 0.00 0.04 -2.23", "Ti 0.85 -1.47 -3.18", "Ti 0.87 1.53 -3.18", "Ti -1.73 0.04 -3.18", "O 0.00 -2.94 -2.16", "O -2.58 1.52 -2.16", "O 2.57 1.52 -2.16"]}, "heaped": {"shape": "planar", "raised_atoms": 1, "distances_between_neighbours_ang": [2.61, 2.62, 2.72], "each_atom's_nearest_in_the_slab_ang": ["O 2.30", "O 2.27", "O 4.49"], "heights_over_the_clean_slab's_highest_atom_but_H_ang": [2.0, 2.02, 4.25], "largest_move_of_a_slab_atom_but_H_ang": 0.1, "bader_charge_e": 0.79, "atoms'_Hirshfeld_moments_muB": [0.0, 0.0, 0.0], "moment_of_the_cell_muB": 0.0, "work_function_eV": 4.08, "binding_within_the_cluster_lifted_off_and_frozen_eV": 2.87, "binding_of_that_frozen_cluster_to_the_slab_eV": 2.76, "distance_to_its_periodic_image_ang": 7.6, "atoms_from_its_middle_ang": ["Ag 0.67 1.18 -0.76", "Ag -0.67 -1.18 -0.73", "Ag 0.00 0.01 1.49"], "nearest_slab_atoms_ang": ["O -1.27 -2.18 -2.69", "O 1.30 2.26 -2.69", "O -1.27 0.79 -2.74", "O 1.31 -0.70 -2.74", "Ti -0.41 -0.69 -3.79", "Ti -0.43 2.30 -3.74", "Ti 2.19 0.79 -3.74"]}}, "lone_adatom": {"binding_against_the_free_atom_eV": {"r²SCAN+rVV10": 1.29, "RPBE": 0.53, "PBEsol": 1.1}, "in_r²SCAN+rVV10": {"each_atom's_nearest_in_the_slab_ang": ["O 2.39, O 2.39, O 2.39"], "heights_over_the_clean_slab's_highest_atom_but_H_ang": [1.74], "largest_move_of_a_slab_atom_but_H_ang": 0.08, "bader_charge_e": 0.73, "atoms'_Hirshfeld_moments_muB": [0.0], "moment_of_the_cell_muB": 0.0, "work_function_eV": 4.26}}, "free_atom's_unpaired_electrons": {"r²SCAN+rVV10": 1.0, "RPBE": 1.0, "PBEsol": 1.0}, "bulk_metal_cohesive_energy_eV": {"r²SCAN+rVV10": 3.17, "RPBE": 2.02, "PBEsol": 3.09}, "clean_slab_in_r²SCAN+rVV10": {"work_function_eV": 5.64}, "other_runs": "Those of the lone adatom, the clean slab and the other references are in this pair's record of two atoms, and each smaller cluster's in its own.", "run_times": ["relaxations with a learned potential, and not DFT, 4 runs (111 atoms): 1 to 20 s each on one shared H100.", "search for a cluster's structures on the learned potential PET-MAD-S v1.6.0 (111 atoms): 357 s on 8 vCPUs (Intel Xeon).", "search for a cluster's structures on the learned potential PET-OMat-S v1.0.0 (111 atoms): 231 s on 8 vCPUs (Intel Xeon).", "r²SCAN+rVV10 points of a first look at a cluster, in the DFT code, 6 runs (111 atoms): 65 to 213 s each on 8 vCPUs (AMD EPYC, Intel Xeon).", "r²SCAN+rVV10 points of a first look at a cluster (first steps chosen on PET-MAD-S v1.6.0, corrected to them), in the DFT code, 4 runs (111 atoms): 77 to 116 s each on 8 vCPUs (AMD EPYC).", "r²SCAN+rVV10 points of a first look at a cluster (first steps chosen on PET-OMat-S v1.0.0, corrected to them), in the DFT code, 6 runs (111 atoms): 78 to 101 s each on 8 vCPUs (AMD EPYC).", "r²SCAN+rVV10 points that relax a cluster (first steps chosen on PET-OMat-S v1.0.0, corrected to them), in the DFT code (111 atoms): 934 s on 8 vCPUs (Intel Xeon).", "r²SCAN+rVV10 points that relax a cluster, with the search for lower states (first steps chosen on PET-MAD-S v1.6.0, corrected to them), in the DFT code (111 atoms): 369 s on 32 vCPUs (AMD EPYC).", "r²SCAN+rVV10 points that relax a cluster, with the search for lower states, in the DFT code (111 atoms): 349 s on 32 vCPUs (AMD EPYC).", "r²SCAN+rVV10 points that relax a cluster, with the search for lower states (first steps chosen on PET-OMat-S v1.0.0, corrected to them), in the DFT code, 2 runs (111 atoms): 354 to 1,110 s each on 32 vCPUs (AMD EPYC, Intel Xeon).", "RPBE points that relax a cluster, with the search for lower states (first steps chosen on PET-MAD-S v1.6.0, corrected to them), in the DFT code (111 atoms): 389 s on 32 vCPUs (Intel Xeon).", "PBEsol points that relax a cluster, with the search for lower states (first steps chosen on PET-MAD-S v1.6.0, corrected to them), in the DFT code (111 atoms): 407 s on 32 vCPUs (Intel Xeon).", "r²SCAN+rVV10 single points of a cluster lifted off its slab, with the search for lower states, in the DFT code, 2 runs (3 atoms): 95 to 159 s each on 8 vCPUs (Intel Xeon).", "RPBE points that relax a cluster, with the search for lower states (first steps chosen on PET-OMat-S v1.0.0, corrected to them), in the DFT code (111 atoms): 251 s on 32 vCPUs (Intel Xeon).", "PBEsol points that relax a cluster, with the search for lower states (first steps chosen on PET-OMat-S v1.0.0, corrected to them), in the DFT code (111 atoms): 498 s on 32 vCPUs (Intel Xeon)."]}